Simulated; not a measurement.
{"material": "Fm-3m NdN(100) on P-4m2 Si₃Ge(110) [diamond structure (100)]", "family": "junctions of semiconductors and insulators", "design": {"substrate": "Si3Ge", "film": "NdN", "fit": 1}, "method": "One abrupt interface between two stoichiometric slabs in vacuum, at 0 K, with the film strained to the substrate. Indices are on the axes of each space group's standard setting. Each crystal was relaxed beforehand in r²SCAN+rVV10 in VASP. The learned potential PET-MAD ranked its faces and endings, and with D3 chose the arrangement, and but for magnetic metals and some other magnets set the film's thinning and inner displacements and each slab's far face, which DFT holds as they are. r²SCAN+rVV10 in our DFT code (PAW, 480 eV, dipole correction) relaxed up to 6 Å on each side of the interface, and the same atoms of each slab alone, for up to three pairs of endings. The values are those of the pair with the highest work of separation less the cost of its two cuts, which is the potential's less what the bare slabs gain in DFT. Band edges are those of the unstrained bulk crystals in HSE06, plus any spin–orbit shift from r²SCAN in VASP, lined up by the atoms' potentials in each slab's middle, and followed to the interface along any field there.", "check_against_measurements": {"summary": "The valence offsets were compared with published measurements on 103 pairs, whatever face was measured, and the conduction offsets on 40, many of them derived from measured gaps. They were 0.91 and 0.93 eV off (root mean square). Half of the valence offsets were within 0.38 eV, but 19 missed by over 1 eV, and the worst by 3.9 eV. Sorted afterwards, those with a face that is said to be made neutral by a partly filled plane, or with a warning of a field, did no better than predicting no change, and those with a gap of over 6 eV were about 1.2 eV off. The work and the dipole are unchecked. About a fifth of the library was added after this comparison: most of its magnets, ordered alloys and semimetals, every crystal of over 24 atoms, and those with Pr, Nd or a noble gas.", "properties": {"valence offset": {"bar": "missed, with a mean error in a change of 0.92 eV, against a bar of 0.35 and 1.76 for predicting no change", "least_change_taken_as_resolved": "0.95 eV"}, "conduction offset": {"bar": "missed, with a mean error in a change of 0.70 eV, against a bar of 0.35 and 1.42 for predicting no change", "least_change_taken_as_resolved": "0.95 eV"}}}, "warnings": ["Under this face, Si₃Ge's ordered cell has planes with unlike shares of Si and Ge, where a random alloy's are alike. So its bare levels and the values belong to this ordering and ending, and needn't be the alloy's.", "The 4f electrons of Nd are held in the core, as for a trivalent atom, by pslibrary's PAW files with an added f projector that was set by agreement with VASP.", "Si₃Ge is a small ordered cell, which stands for a crystal whose mixed atoms are usually disordered. Its gap and band edges may differ from a random one's by a few tenths of an eV.", "In real NdN, 4f levels can lie inside this gap, which may then be narrower, and neither code has them.", "Nothing tests how far the two crystals would react in time, or whether this interface could be grown. Other faces, endings or oxygen contents can give very different values."], "caution": "Some of these results are doubtful; see the notes after them.", "substrate": {"formula": "Si3Ge", "space_group": "P-4m2", "lattice_lengths_A": [3.868, 3.868, 5.496], "face": "(110)", "cells_in_the_ending": 1, "outer_planes_before_relaxing": "Si, SiGe at 1.4 Å, Si₂ at 2.7 Å (the cut goes through a plane of Si₂, and leaves it partly filled, with Si)", "on_the_relaxed_bare_face": "each element's outermost atom lies at a depth of 0.0 Å for Ge and 0.9 Å for Si", "hse06_gap_eV": 0.82, "r2scan_rvv10_gap_without_spin_orbit_coupling_eV": 0.47, "spin_orbit_coupling_included": true, "bare_ionisation_energy_eV": 4.97, "bare_electron_affinity_eV": 4.14}, "film": {"formula": "NdN", "space_group": "Fm-3m", "lattice_lengths_A": [5.144, 5.144, 5.144], "face": "(100)", "cells_in_the_ending": 1, "outer_planes_before_relaxing": "NdN, NdN at 2.6 Å", "on_the_relaxed_bare_face": "each element's outermost atom lies at a depth of 0.0 Å for Nd and 0.1 Å for N", "note": "The lattice lengths are the unstrained crystal's, and the bare levels the strained film's.", "hse06_gap_eV": 0.5, "r2scan_rvv10_gap_without_spin_orbit_coupling_eV": 0.09, "spin_orbit_coupling_included": true, "bare_ionisation_energy_eV": 2.65, "bare_electron_affinity_eV": 2.15}, "fit": "5 cells of NdN(100) on 2 of Si₃Ge(110), with [031] along [1-1-1], in 60.1 Å² and 170 atoms; the film is strained by −4.5% and −4.9% in the plane and +2.8% along its normal", "values": {"valence_offset_eV": -0.04, "conduction_offset_eV": -0.37, "work_of_separation_J_per_m2": 1.5, "shortest_distance_across_A": 1.75, "interface_dipole_eV": -2.36, "alignment": "between types I and II, as the two valence edges are nearly level"}, "standard_errors": {"valence_offset_eV": 0.2, "conduction_offset_eV": 0.2, "interface_dipole_eV": 0.2}, "definitions": {"valence_offset_eV": "The film's valence edge less the substrate's.", "conduction_offset_eV": "The film's conduction edge less the substrate's.", "work_of_separation_J_per_m2": "The energy to part the interface into two relaxed slabs, with the film still strained.", "shortest_distance_across_A": "The shortest distance between an atom of the substrate and one of the film.", "interface_dipole_eV": "How far joining raises the film's levels against the substrate's, from where a common vacuum level puts them.", "standard_errors": "Rough allowances for tied endings, a field in a slab, charge in r²SCAN's bands or a semimetal's gap on the k-mesh. They aren't statistical, and leave out the method's own error."}, "search": ["the learned potential PET-MAD, with D3's dispersion, relaxed 32 placings, and has a work of separation of 1.79 J/m² for this one", "Si₃Ge ends, before relaxing and in one cell of its face, in Si, SiGe at 1.4 Å, Si₂ at 2.7 Å (the cut goes through a plane of Si₂, and leaves it partly filled, with Si)", "NdN ends, before relaxing and in one cell of its face, in NdN, NdN at 2.6 Å", "Si₃Ge's indices are on its ordered cell's axes, and its (110) is the (100) face of its parent diamond structure", "the far face of Si₃Ge, away from the interface, is capped with hydrogen, which the count of atoms includes", "the potential has no spin, and was given La in place of Nd"], "other_endings": [], "bonding": "shortest distance across 1.75 Å (N–Si, the film's atom first); contacts within 1.17 times their covalent radii and 0.7 Å of both atoms' shortest: N–Si 1.7 per nm² at 1.75 Å, N–Ge 1.7 per nm² at 2.00 Å, Nd–Si 6.7 per nm² at 3.19–3.29 Å, Nd–Ge 1.7 per nm² at 3.41 Å", "structure": {"cell_A": [[5.47, 5.496, 0.0], [-5.47, 5.496, 0.0], [0.0, 0.0, 64.0]], "symbols": "Si Ge Si Si Si Ge Si Si Si Ge Si Si Si Ge Si Si Si Ge Si Si Si Ge Si Si Si Ge Si Si Si Ge Si Si Si Ge Si Si H H H H Si Ge Si Si Si Ge Si Si Si Ge Si Si Si Ge Si Si Si Ge Si Si Si Ge Si Si Si Ge Si Si Si Ge Si Si Si Ge Si Si H H H H Nd N Nd N Nd N Nd N Nd N Nd N Nd N Nd N Nd N Nd N Nd N Nd N Nd N Nd N Nd N Nd N Nd N Nd N Nd N Nd N Nd N Nd N Nd N Nd N Nd N Nd N Nd N Nd N Nd N Nd N Nd N Nd N Nd N Nd N Nd N Nd N Nd N Nd N Nd N Nd N Nd N Nd N Nd N Nd N Nd N", "substrate_atoms": 80, "positions_from_the_learned_potential_A": [[-1.43, 6.9, 8.47], [-0.07, 0.07, 9.83], [-2.69, 8.21, 9.89], [1.35, 1.4, 11.2], [-1.34, 9.6, 11.2], [-2.74, 5.49, 12.57], [0.01, 2.76, 12.58], [-1.37, 6.9, 13.94], [1.37, 4.09, 13.95], [0.0, 0.0, 15.31], [2.74, 2.75, 15.31], [1.37, 1.4, 16.68], [-1.37, 9.59, 16.68], [-2.74, 5.5, 18.05], [0.0, 2.75, 18.05], [-1.37, 6.9, 19.42], [1.37, 4.09, 19.42], [0.0, 0.0, 20.78], [2.74, 2.75, 20.78], [1.37, 1.4, 22.15], [-1.37, 9.59, 22.15], [-2.74, 5.5, 23.52], [0.0, 2.75, 23.52], [-1.37, 6.9, 24.89], [1.37, 4.09, 24.89], [0.0, 0.0, 26.25], [2.74, 2.75, 26.25], [1.38, 1.4, 27.64], [-1.35, 9.55, 27.61], [-2.74, 5.49, 29.06], [0.0, 2.74, 28.99], [-1.34, 6.87, 30.44], [1.32, 4.21, 30.29], [1.14, 2.11, 32.8], [2.94, 3.1, 31.55], [5.29, 5.34, 31.88], [-2.29, 6.05, 7.6], [-0.57, 7.74, 7.6], [-4.7, 4.77, 8.85], [1.96, 3.56, 8.98], [4.04, 6.9, 8.47], [-0.07, 5.57, 9.83], [-2.69, 2.71, 9.89], [1.35, 6.9, 11.2], [-1.34, 4.1, 11.2], [2.73, 5.49, 12.57], [0.01, 8.25, 12.58], [-1.37, 1.41, 13.94], [1.37, 9.59, 13.95], [0.0, 5.5, 15.31], [-2.74, 2.75, 15.31], [1.37, 6.9, 16.68], [-1.37, 4.09, 16.68], [2.74, 5.5, 18.05], [-0.0, 8.24, 18.05], [-1.37, 1.4, 19.42], [1.37, 9.59, 19.42], [0.0, 5.5, 20.78], [-2.74, 2.75, 20.78], [1.37, 6.9, 22.15], [-1.37, 4.09, 22.15], [2.74, 5.5, 23.52], [-0.0, 8.24, 23.52], [-1.37, 1.4, 24.89], [1.37, 9.59, 24.89], [0.0, 5.5, 26.25], [-2.74, 2.75, 26.25], [1.36, 6.93, 27.6], [-1.38, 4.08, 27.65], [2.74, 5.5, 28.88], [0.0, 8.24, 29.03], [4.16, 6.76, 30.31], [1.33, 9.61, 30.46], [0.14, 5.58, 31.92], [2.58, 7.93, 31.57], [-1.16, 3.28, 32.9], [3.18, 6.05, 7.6], [-0.57, 2.25, 7.6], [0.78, 4.77, 8.85], [-3.51, 3.56, 8.98], [-2.71, 5.45, 56.4], [-1.62, 3.25, 56.2], [-1.62, 3.25, 53.68], [-2.71, 5.45, 53.84], [-2.71, 5.45, 50.93], [-1.62, 3.25, 50.93], [-1.62, 3.25, 48.28], [-2.71, 5.45, 48.28], [-2.71, 5.45, 45.64], [-1.62, 3.25, 45.64], [-1.62, 3.25, 42.99], [-2.71, 5.45, 42.99], [-2.71, 5.45, 40.35], [-1.62, 3.25, 40.35], [-1.67, 3.27, 37.52], [-2.71, 5.45, 37.86], [-2.71, 5.48, 34.34], [-1.59, 3.25, 34.63], [0.57, 4.35, 56.4], [1.67, 2.15, 56.2], [1.66, 2.15, 53.68], [0.57, 4.35, 53.84], [0.57, 4.35, 50.93], [1.67, 2.15, 50.93], [1.67, 2.15, 48.28], [0.57, 4.35, 48.28], [0.57, 4.35, 45.64], [1.67, 2.15, 45.64], [1.67, 2.15, 42.99], [0.57, 4.35, 42.99], [0.57, 4.35, 40.35], [1.67, 2.15, 40.35], [1.73, 2.12, 37.49], [0.55, 4.32, 37.43], [0.62, 4.47, 34.95], [1.64, 2.16, 34.73], [1.67, 7.65, 56.4], [2.76, 5.45, 56.2], [2.76, 5.45, 53.68], [1.67, 7.65, 53.84], [1.67, 7.65, 50.93], [2.76, 5.45, 50.93], [2.76, 5.45, 48.28], [1.67, 7.65, 48.28], [1.67, 7.65, 45.64], [2.76, 5.45, 45.64], [2.76, 5.45, 42.99], [1.67, 7.65, 42.99], [1.67, 7.65, 40.35], [2.76, 5.45, 40.35], [2.76, 5.45, 37.66], [1.69, 7.63, 37.85], [1.57, 7.55, 34.45], [2.76, 5.47, 35.16], [-0.52, 1.05, 56.4], [0.57, 9.84, 56.2], [0.57, 9.84, 53.68], [-0.52, 1.05, 53.84], [-0.52, 1.05, 50.93], [0.57, 9.84, 50.93], [0.57, 9.84, 48.28], [-0.52, 1.05, 48.28], [-0.52, 1.05, 45.64], [0.57, 9.84, 45.64], [0.57, 9.84, 42.99], [-0.52, 1.05, 42.99], [-0.52, 1.05, 40.35], [0.57, 9.84, 40.35], [0.6, 9.8, 37.56], [-0.5, 1.09, 37.46], [-0.55, 0.94, 34.96], [0.76, 9.75, 35.1], [-1.62, 8.75, 56.4], [-0.52, 6.55, 56.2], [-0.52, 6.54, 53.68], [-1.61, 8.75, 53.84], [-1.62, 8.74, 50.93], [-0.52, 6.55, 50.93], [-0.52, 6.55, 48.28], [-1.62, 8.74, 48.28], [-1.62, 8.74, 45.64], [-0.52, 6.55, 45.64], [-0.52, 6.55, 42.99], [-1.62, 8.74, 42.99], [-1.62, 8.74, 40.35], [-0.52, 6.55, 40.35], [-0.55, 6.59, 37.56], [-1.63, 8.78, 37.85], [-1.53, 8.86, 34.45], [-0.71, 6.66, 35.1]], "relaxed_positions_A": [[-1.43, 6.9, 8.47], [-0.07, 0.07, 9.83], [-2.69, 8.21, 9.89], [1.35, 1.4, 11.2], [-1.34, 9.6, 11.2], [-2.74, 5.49, 12.57], [0.01, 2.76, 12.58], [-1.37, 6.9, 13.94], [1.37, 4.09, 13.95], [0.0, 0.0, 15.31], [2.74, 2.75, 15.31], [1.37, 1.4, 16.68], [-1.37, 9.59, 16.68], [-2.74, 5.5, 18.05], [0.0, 2.75, 18.05], [-1.37, 6.9, 19.42], [1.37, 4.09, 19.42], [0.0, 0.0, 20.78], [2.74, 2.75, 20.78], [1.37, 1.4, 22.15], [-1.37, 9.59, 22.15], [-2.74, 5.5, 23.52], [0.0, 2.75, 23.52], [-1.37, 6.9, 24.89], [1.37, 4.09, 24.89], [0.0, 0.0, 26.25], [2.74, 2.75, 26.25], [1.38, 1.39, 27.63], [-1.36, 9.57, 27.62], [-2.81, 5.49, 29.11], [-0.02, 2.66, 29.04], [-1.39, 6.95, 30.42], [1.33, 4.17, 30.28], [1.56, 2.1, 32.94], [3.13, 3.31, 31.54], [4.94, 5.06, 31.9], [-2.29, 6.05, 7.6], [-0.57, 7.74, 7.6], [-4.7, 4.77, 8.85], [1.96, 3.56, 8.98], [4.04, 6.9, 8.47], [-0.07, 5.57, 9.83], [-2.69, 2.71, 9.89], [1.35, 6.9, 11.2], [-1.34, 4.1, 11.2], [2.73, 5.49, 12.57], [0.01, 8.25, 12.58], [-1.37, 1.41, 13.94], [1.37, 9.59, 13.95], [0.0, 5.5, 15.31], [-2.74, 2.75, 15.31], [1.37, 6.9, 16.68], [-1.37, 4.09, 16.68], [2.74, 5.5, 18.05], [0.0, 8.24, 18.05], [-1.37, 1.4, 19.42], [1.37, 9.59, 19.42], [0.0, 5.5, 20.78], [-2.74, 2.75, 20.78], [1.37, 6.9, 22.15], [-1.37, 4.09, 22.15], [2.74, 5.5, 23.52], [0.0, 8.24, 23.52], [-1.37, 1.4, 24.89], [1.37, 9.59, 24.89], [0.0, 5.5, 26.25], [-2.74, 2.75, 26.25], [1.34, 6.94, 27.56], [-1.39, 4.09, 27.7], [2.67, 5.52, 28.86], [0.02, 8.22, 29.0], [4.08, 6.7, 30.37], [1.21, 9.6, 30.52], [-0.1, 5.42, 31.79], [2.67, 8.07, 31.62], [-0.98, 3.34, 32.98], [3.18, 6.05, 7.6], [-0.57, 2.25, 7.6], [0.78, 4.77, 8.85], [-3.51, 3.56, 8.98], [-2.47, 5.55, 56.18], [-1.37, 3.36, 55.98], [-1.37, 3.35, 53.46], [-2.46, 5.56, 53.63], [-2.47, 5.55, 50.71], [-1.37, 3.36, 50.71], [-1.37, 3.36, 48.06], [-2.47, 5.55, 48.06], [-2.47, 5.55, 45.42], [-1.37, 3.36, 45.42], [-1.37, 3.36, 42.78], [-2.47, 5.55, 42.78], [-2.47, 5.55, 40.13], [-1.37, 3.36, 40.13], [-1.38, 3.34, 37.5], [-2.46, 5.55, 37.34], [-2.47, 5.57, 34.85], [-1.34, 3.36, 34.7], [0.82, 4.46, 56.18], [1.91, 2.26, 55.98], [1.91, 2.25, 53.46], [0.82, 4.46, 53.63], [0.82, 4.45, 50.71], [1.91, 2.26, 50.71], [1.91, 2.26, 48.06], [0.82, 4.45, 48.06], [0.82, 4.45, 45.42], [1.91, 2.26, 45.42], [1.91, 2.26, 42.78], [0.82, 4.45, 42.78], [0.82, 4.45, 40.13], [1.91, 2.26, 40.13], [1.93, 2.26, 37.45], [0.8, 4.45, 37.41], [0.89, 4.56, 34.94], [1.91, 2.32, 34.9], [1.91, 7.75, 56.18], [3.01, 5.55, 55.98], [3.0, 5.55, 53.46], [1.91, 7.76, 53.63], [1.91, 7.75, 50.71], [3.0, 5.55, 50.71], [3.0, 5.55, 48.06], [1.91, 7.75, 48.06], [1.91, 7.75, 45.42], [3.0, 5.55, 45.42], [3.0, 5.55, 42.78], [1.91, 7.75, 42.78], [1.91, 7.75, 40.13], [3.0, 5.55, 40.13], [3.02, 5.55, 37.52], [1.94, 7.75, 37.58], [1.85, 7.73, 34.69], [3.0, 5.56, 35.11], [-0.28, 1.16, 56.18], [0.82, 9.95, 55.98], [0.82, 9.95, 53.46], [-0.28, 1.16, 53.63], [-0.28, 1.16, 50.71], [0.82, 9.95, 50.71], [0.82, 9.95, 48.06], [-0.28, 1.16, 48.06], [-0.28, 1.16, 45.42], [0.82, 9.95, 45.42], [0.82, 9.95, 42.78], [-0.28, 1.16, 42.78], [-0.28, 1.16, 40.13], [0.82, 9.95, 40.13], [0.81, 9.92, 37.48], [-0.27, 1.17, 37.44], [-0.3, 0.99, 34.85], [0.88, 9.88, 35.1], [-1.37, 8.85, 56.18], [-0.28, 6.65, 55.98], [-0.28, 6.65, 53.46], [-1.37, 8.86, 53.63], [-1.37, 8.85, 50.71], [-0.28, 6.65, 50.71], [-0.28, 6.65, 48.06], [-1.37, 8.85, 48.06], [-1.37, 8.85, 45.42], [-0.28, 6.65, 45.42], [-0.28, 6.65, 42.78], [-1.37, 8.85, 42.78], [-1.37, 8.85, 40.13], [-0.28, 6.65, 40.13], [-0.28, 6.7, 37.47], [-1.39, 8.85, 37.66], [-1.33, 8.91, 34.58], [-0.3, 6.74, 35.05]], "largest_force_eV_per_A": 0.06}, "notes_on_the_results": {"warnings": ["Alone, the slab of Si₃Ge has states deep in its gap, as a face that isn't fully reconstructed does. Its bare levels, the dipole and the work may therefore be far from a real surface's, and so may the line-up where the crystals hardly bond.", "The slab of NdN carries a field, by which its levels are put 0.28 eV higher at the interface than in its middle. The values are less sure for that.", "In the slab of NdN, the elements' potentials have shifted from the bulk's by amounts that differ by 0.35 eV, and their mean places its edges.", "In r²SCAN's narrower gaps the two crystals' bands overlap, so charge that passes between them may make the offsets too small.", "The joined cell has rearranged, moving an atom of Ge in Si₃Ge by 2.9 Å, and another search could end elsewhere.", "Alone, the slab of Si₃Ge has rearranged, moving an atom of Si by 3.0 Å. Its bare levels are that slab's, and the work is measured against it."]}, "run_times": ["structure search with the learned potential PET-MAD and D3 (170 atoms): 431 s on 16 vCPUs (AMD EPYC).", "r²SCAN+rVV10 potentials and edges of a bulk crystal in our DFT code, 2 runs (2 to 4 atoms): 4 to 6 s each on 16 vCPUs (AMD EPYC, Intel Xeon).", "HSE06 band edges of a bulk crystal in our DFT code (4 atoms): 7 s on 16 vCPUs (AMD EPYC).", "HSE06 band edges of a bulk crystal in our DFT code (2 atoms): 11 s on 16 vCPUs (Intel Xeon).", "r²SCAN+rVV10 relaxation of a slab in our DFT code, 3 runs (80 to 170 atoms): 188 to 2,293 s each on 16 vCPUs (AMD EPYC, Intel Xeon).", "r²SCAN+rVV10 single point of a slab in our DFT code, 3 runs (80 to 170 atoms): 27 to 273 s each on 16 vCPUs (AMD EPYC)."]}